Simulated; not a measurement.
{"material": "Pm-3m AuZn(110) on I-42d CuAlSe₂(110)", "family": "metals on semiconductors and insulators", "design": {"substrate": "CuAlSe2", "film": "AuZn", "fit": 1}, "method": "One abrupt interface between two stoichiometric slabs in vacuum, at 0 K, with the film strained to the substrate. Indices are on the axes of each space group's standard setting. Each crystal was relaxed beforehand in r²SCAN+rVV10 in VASP. The learned potential PET-MAD ranked its faces and endings, and with D3 chose the arrangement, and but for magnetic metals and some other magnets set the film's thinning and inner displacements and each slab's far face, which DFT holds as they are. r²SCAN+rVV10 in our DFT code (PAW, 480 eV, dipole correction) relaxed up to 6 Å on each side of the interface, and the same atoms of each slab alone, for up to three pairs of endings. The values are those of the pair with the highest work of separation less the cost of its two cuts, which is the potential's less what the bare slabs gain in DFT. Band edges are those of the unstrained bulk crystals in HSE06, plus any spin–orbit shift from r²SCAN in VASP, lined up by the atoms' potentials in each slab's middle, and followed to the interface along any field there.", "check_against_measurements": {"summary": "The barriers were compared with published measurements on 249 pairs, whatever face was measured and with a pair's two barriers related by its measured gap, and were 0.45 eV off for electrons and 0.53 for holes (root mean square), with the largest misses on wide gaps. Their differences between two substrates under one metal beat predicting none, though for electrons only narrowly without the gaps of over 5 eV, but those between two metals on one substrate didn't: they were 0.44 eV off against 0.38, though 70% of those measured at 0.2 eV or more had the right sign. The works were compared with those of 62 pairs, mostly from liquid drops on ceramics or glass and then raised by 28% (the median by which the solid metals' calculated surface energies exceed their liquids' measured surface tensions), and were 0.76 J/m² too high on average, most of all on nitrides, SiC and diamond, and their differences were worse than predicting none (1.04 against 0.54 J/m²). The dipole is unchecked. Where two metals' barriers were calculated to differ by 0.65 eV or more, the measured difference was typically a third of that, so a ranking of metals is the calculation's, and may not hold in real contacts. The 25 electron barriers that were calculated at 0.6 eV or less, with 1.5 eV or more for holes, were 0.5 eV too low on average. About a fifth of the library was added after this comparison: most of its magnets, ordered alloys and semimetals, every crystal of over 24 atoms, and those with Pr, Nd or a noble gas. Eleven electron barriers with those metals, seven of them Cr's, were then 0.77 eV off, or 0.43 without Cr on BN, which was 2.2 eV too low. Three more were stopped unfinished.", "properties": {"electron barrier": {"bar": "missed, with an error in a change of substrate of 0.63 eV, against a bar of 0.40 and 1.31 for predicting no change", "least_change_taken_as_resolved": "0.65 eV"}, "hole barrier": {"bar": "missed, with an error in a change of substrate of 0.80 eV, against a bar of 0.40 and 1.71 for predicting no change", "least_change_taken_as_resolved": "0.8 eV"}}, "failed": {"a barrier's change between two metals on one substrate": "an error of 0.44 eV, against a bar of 0.40 and 0.38 for predicting no change", "work of separation": "an error in a change of 1.04 J/m², against a bar of 0.45 and 0.54 for predicting no change"}}, "warnings": ["Nothing tests how far the two crystals would react in time, or whether this interface could be grown. Other faces, endings or oxygen contents can give very different values."], "caution": "Some of these results are doubtful; see the notes after them.", "substrate": {"formula": "CuAlSe2", "space_group": "I-42d", "lattice_lengths_A": [5.575, 5.575, 11.013], "face": "(110)", "cells_in_the_ending": 1, "outer_planes_before_relaxing": "CuAlSe₂, CuAlSe₂ at 2.0 Å", "on_the_relaxed_bare_face": "each element's outermost atom lies at a depth of 0.0 Å for Se, 1.0 Å for Cu and 1.1 Å for Al", "hse06_gap_eV": 2.31, "r2scan_rvv10_gap_without_spin_orbit_coupling_eV": 1.52, "spin_orbit_coupling_included": true, "bare_ionisation_energy_eV": 5.99, "bare_electron_affinity_eV": 3.68}, "film": {"formula": "AuZn", "space_group": "Pm-3m", "lattice_lengths_A": [3.14, 3.14, 3.14], "face": "(110)", "cells_in_the_ending": 1, "outer_planes_before_relaxing": "AuZn, AuZn at 2.2 Å", "on_the_relaxed_bare_face": "each element's outermost atom lies at a depth of 0.0 Å for Zn and 0.1 Å for Au", "note": "The lattice lengths are the unstrained crystal's, and the bare levels the strained film's.", "bare_work_function_eV": 4.84}, "fit": "6 cells of AuZn(110) on 2 of CuAlSe₂(110), with [1-12] along [1-10], in 86.8 Å² and 168 atoms; the film is strained by +2.5% and +1.2% in the plane and −1.7% along its normal", "values": {"electron_barrier_eV": 1.27, "hole_barrier_eV": 1.04, "work_of_separation_J_per_m2": 1.01, "shortest_distance_across_A": 2.41, "interface_dipole_eV": -0.11}, "standard_errors": {}, "definitions": {"electron_barrier_eV": "The substrate's conduction edge less the Fermi level.", "hole_barrier_eV": "The Fermi level less the substrate's valence edge.", "work_of_separation_J_per_m2": "The energy to part the interface into two relaxed slabs, with the film still strained.", "shortest_distance_across_A": "The shortest distance between an atom of the substrate and one of the film.", "interface_dipole_eV": "How far joining raises the film's levels against the substrate's, from where a common vacuum level puts them."}, "search": ["the learned potential PET-MAD, with D3's dispersion, relaxed 32 placings, and has a work of separation of 1.00 J/m² for this one", "CuAlSe₂ ends, before relaxing and in one cell of its face, in CuAlSe₂, CuAlSe₂ at 2.0 Å", "AuZn ends, before relaxing and in one cell of its face, in AuZn, AuZn at 2.2 Å"], "other_endings": [], "bonding": "shortest distance across 2.41 Å (Zn–Se, the film's atom first); contacts within 1.17 times their covalent radii and 0.7 Å of both atoms' shortest: Zn–Se 4.6 per nm² at 2.41–2.64 Å, Zn–Cu 2.3 per nm² at 2.50–2.53 Å, Au–Al 3.5 per nm² at 2.50–2.91 Å, Au–Cu 4.6 per nm² at 2.60–2.81 Å, Zn–Al 2.3 per nm² at 2.75–2.81 Å", "structure": {"cell_A": [[4.59, 6.411, 0.0], [-8.954, 6.411, 0.0], [0.0, 0.0, 50.4]], "symbols": "Se Cu Al Se Se Cu Al Se Se Cu Al Se Se Cu Al Se Se Cu Al Se Se Cu Al Se Se Cu Al Se Se Cu Al Se Se Cu Al Se Se Cu Al Se Se Cu Al Se Se Cu Al Se Se Cu Al Se Se Cu Al Se Se Cu Al Se Se Cu Al Se Se Cu Al Se Se Cu Al Se Se Cu Al Se Se Cu Al Se Se Cu Al Se Se Cu Al Se Se Cu Al Se Se Cu Al Se Au Zn Au Zn Au Zn Au Zn Au Zn Au Zn Au Zn Au Zn Au Zn Au Zn Au Zn Au Zn Au Zn Au Zn Au Zn Au Zn Au Zn Au Zn Au Zn Au Zn Au Zn Au Zn Au Zn Au Zn Au Zn Au Zn Au Zn Au Zn Au Zn Au Zn Au Zn Au Zn Au Zn Au Zn Au Zn Au Zn", "substrate_atoms": 96, "positions_from_the_learned_potential_A": [[-5.52, 8.85, 7.62], [-3.67, 9.81, 8.62], [-5.88, 6.84, 8.66], [-1.09, 5.7, 8.01], [2.34, 5.48, 9.95], [-6.41, 9.32, 9.76], [-2.23, 6.4, 9.96], [0.11, 2.39, 10.02], [-1.07, 5.61, 11.94], [-5.56, 6.39, 11.87], [-3.24, 9.63, 11.93], [-5.5, 8.81, 11.95], [0.03, 2.41, 13.9], [-2.18, 6.41, 13.91], [2.3, 3.21, 13.91], [2.32, 5.6, 13.92], [-5.54, 8.81, 15.87], [-3.27, 9.62, 15.88], [-5.57, 6.41, 15.88], [-1.06, 5.62, 15.89], [2.33, 5.62, 17.84], [2.3, 3.21, 17.85], [-2.18, 6.41, 17.85], [0.02, 2.4, 17.86], [-1.07, 5.6, 19.81], [-5.57, 6.41, 19.82], [-3.27, 9.62, 19.82], [-5.54, 8.82, 19.83], [0.03, 2.41, 21.78], [-2.18, 6.41, 21.79], [2.3, 3.21, 21.79], [2.32, 5.6, 21.8], [-5.54, 8.81, 23.76], [-3.27, 9.62, 23.76], [-5.57, 6.41, 23.76], [-1.06, 5.62, 23.77], [2.32, 5.64, 25.74], [2.29, 3.24, 25.71], [-2.17, 6.43, 25.74], [0.05, 2.38, 25.69], [-1.08, 5.61, 27.73], [-5.69, 6.42, 27.45], [-3.28, 9.61, 27.67], [-5.51, 8.79, 27.62], [0.14, 2.46, 29.44], [-0.04, 0.05, 29.93], [-6.4, 9.49, 29.74], [2.33, 5.48, 29.65], [-3.34, 2.43, 7.62], [-1.49, 3.4, 8.62], [0.89, 6.84, 8.66], [-7.86, 5.7, 8.01], [-4.43, 5.48, 9.95], [0.36, 9.32, 9.76], [4.54, 6.4, 9.96], [-2.07, 8.8, 10.02], [-3.26, 12.02, 11.94], [1.21, 6.39, 11.87], [-1.06, 3.22, 11.93], [-3.32, 2.4, 11.95], [-2.15, 8.82, 13.9], [-0.0, 0.0, 13.91], [0.11, 9.62, 13.91], [-4.45, 5.6, 13.92], [1.23, 8.81, 15.87], [-1.09, 3.21, 15.88], [1.2, 6.41, 15.88], [-7.83, 5.62, 15.89], [-4.44, 5.62, 17.84], [-4.48, 3.21, 17.85], [-0.0, 0.0, 17.85], [-2.16, 8.81, 17.86], [-3.25, 12.01, 19.81], [1.2, 6.41, 19.82], [-1.09, 3.21, 19.82], [-3.35, 2.41, 19.83], [-2.15, 8.82, 21.78], [-0.0, 0.0, 21.79], [-4.48, 3.21, 21.79], [-4.45, 5.6, 21.8], [1.23, 8.81, 23.76], [-1.09, 3.21, 23.76], [1.2, 6.41, 23.76], [-7.83, 5.62, 23.77], [-4.41, 5.55, 25.65], [0.18, 9.53, 25.81], [-4.36, 12.8, 25.76], [-2.12, 8.83, 25.72], [-3.31, 12.02, 27.79], [1.19, 6.38, 27.75], [-1.12, 3.24, 27.57], [1.27, 8.79, 27.82], [-2.03, 8.72, 29.52], [-2.2, 6.22, 29.86], [-4.38, 3.36, 29.81], [-4.53, 5.73, 29.4], [0.68, 3.47, 42.71], [-6.04, 8.27, 42.78], [-7.55, 7.74, 40.54], [2.19, 4.0, 40.58], [0.68, 3.47, 38.4], [-6.04, 8.28, 38.4], [-7.47, 7.72, 36.35], [2.07, 4.06, 36.19], [0.49, 3.71, 33.9], [-6.26, 8.53, 34.14], [-7.57, 7.63, 31.96], [1.94, 4.71, 31.99], [-3.8, 6.67, 42.71], [-1.56, 5.07, 42.78], [-3.07, 4.54, 40.54], [-2.29, 7.21, 40.58], [-3.8, 6.68, 38.4], [-1.56, 5.07, 38.4], [-3.01, 4.51, 36.35], [-2.43, 7.25, 36.18], [-4.07, 6.9, 33.82], [-1.82, 5.34, 34.12], [-3.02, 4.46, 31.82], [-2.53, 7.69, 31.89], [-5.25, 10.95, 42.71], [-3.01, 9.34, 42.78], [-4.52, 8.81, 40.54], [-3.74, 11.48, 40.58], [-5.25, 10.95, 38.4], [-3.01, 9.35, 38.4], [-4.58, 8.89, 36.23], [-3.8, 11.54, 36.25], [-5.34, 11.15, 34.09], [-3.23, 9.49, 33.96], [-5.07, 9.09, 31.83], [-3.74, 11.43, 31.89], [-0.78, 7.74, 42.71], [1.46, 6.14, 42.78], [-0.05, 5.61, 40.54], [0.74, 8.28, 40.58], [-0.78, 7.74, 38.4], [1.46, 6.14, 38.4], [-0.11, 5.7, 36.19], [0.68, 8.34, 36.24], [-0.91, 7.96, 34.11], [1.31, 6.39, 34.01], [-0.5, 5.95, 31.9], [0.78, 8.32, 31.99], [-6.82, 5.6, 42.71], [-4.58, 4.0, 42.78], [-1.5, 9.88, 40.54], [-5.31, 6.14, 40.58], [-6.82, 5.61, 38.4], [-4.58, 4.0, 38.4], [-1.6, 9.91, 36.21], [-5.2, 6.16, 36.22], [-6.84, 5.7, 34.17], [-4.49, 4.24, 34.19], [-1.37, 10.16, 32.15], [-5.39, 6.34, 31.6], [-2.34, 2.4, 42.71], [-0.11, 0.79, 42.78], [2.98, 6.68, 40.54], [-0.83, 2.93, 40.58], [-2.34, 2.4, 38.4], [-0.11, 0.8, 38.4], [2.88, 6.69, 36.23], [-0.72, 2.96, 36.25], [-2.32, 2.6, 34.17], [-0.03, 1.02, 34.27], [3.16, 7.1, 32.16], [-0.76, 3.28, 31.64]], "relaxed_positions_A": [[-5.52, 8.85, 7.62], [-3.67, 9.81, 8.62], [-5.88, 6.84, 8.66], [-1.09, 5.7, 8.01], [2.34, 5.48, 9.95], [-6.41, 9.32, 9.76], [-2.23, 6.4, 9.96], [0.11, 2.39, 10.02], [-1.07, 5.61, 11.94], [-5.56, 6.39, 11.87], [-3.24, 9.63, 11.93], [-5.5, 8.81, 11.95], [0.03, 2.41, 13.9], [-2.18, 6.41, 13.91], [2.3, 3.21, 13.91], [2.32, 5.6, 13.92], [-5.54, 8.81, 15.87], [-3.27, 9.62, 15.88], [-5.57, 6.41, 15.88], [-1.06, 5.62, 15.89], [2.33, 5.62, 17.84], [2.3, 3.21, 17.85], [-2.18, 6.41, 17.85], [0.02, 2.4, 17.86], [-1.07, 5.6, 19.81], [-5.57, 6.41, 19.82], [-3.27, 9.62, 19.82], [-5.54, 8.82, 19.83], [0.03, 2.41, 21.78], [-2.18, 6.41, 21.79], [2.3, 3.21, 21.79], [2.32, 5.6, 21.8], [-5.54, 8.81, 23.76], [-3.27, 9.62, 23.76], [-5.57, 6.41, 23.76], [-1.06, 5.62, 23.77], [2.33, 5.64, 25.74], [2.3, 3.25, 25.71], [-2.16, 6.44, 25.75], [0.06, 2.39, 25.69], [-1.07, 5.63, 27.75], [-5.67, 6.48, 27.46], [-3.21, 9.64, 27.67], [-5.46, 8.85, 27.62], [0.26, 2.47, 29.44], [-0.04, 0.08, 29.98], [-6.32, 9.62, 29.72], [2.31, 5.6, 29.64], [-3.34, 2.43, 7.62], [-1.49, 3.4, 8.62], [0.89, 6.84, 8.66], [-7.86, 5.7, 8.01], [-4.43, 5.48, 9.95], [0.36, 9.32, 9.76], [4.54, 6.4, 9.96], [-2.07, 8.8, 10.02], [-3.26, 12.02, 11.94], [1.21, 6.39, 11.87], [-1.06, 3.22, 11.93], [-3.32, 2.4, 11.95], [-2.15, 8.82, 13.9], [0.0, 0.0, 13.91], [0.11, 9.62, 13.91], [-4.45, 5.6, 13.92], [1.23, 8.81, 15.87], [-1.09, 3.21, 15.88], [1.2, 6.41, 15.88], [-7.83, 5.62, 15.89], [-4.44, 5.62, 17.84], [-4.48, 3.21, 17.85], [0.0, 0.0, 17.85], [-2.16, 8.81, 17.86], [-3.25, 12.01, 19.81], [1.2, 6.41, 19.82], [-1.09, 3.21, 19.82], [-3.35, 2.41, 19.83], [-2.15, 8.82, 21.78], [0.0, 0.0, 21.79], [-4.48, 3.21, 21.79], [-4.45, 5.6, 21.8], [1.23, 8.81, 23.76], [-1.09, 3.21, 23.76], [1.2, 6.41, 23.76], [-7.83, 5.62, 23.77], [-4.4, 5.58, 25.67], [0.19, 9.58, 25.8], [-4.35, 12.81, 25.76], [-2.1, 8.84, 25.7], [-3.29, 12.04, 27.79], [1.19, 6.44, 27.7], [-1.06, 3.25, 27.6], [1.3, 8.84, 27.79], [-1.98, 8.72, 29.52], [-2.21, 6.12, 29.93], [-4.35, 3.36, 29.8], [-4.52, 5.73, 29.39], [0.65, 3.48, 42.81], [-6.06, 8.28, 42.88], [-7.57, 7.75, 40.64], [2.17, 4.01, 40.68], [0.65, 3.48, 38.51], [-6.06, 8.29, 38.51], [-7.44, 7.67, 36.45], [2.01, 4.07, 36.25], [0.41, 3.82, 33.94], [-6.42, 8.53, 34.17], [-7.57, 7.35, 32.07], [1.93, 4.71, 32.0], [-3.82, 6.68, 42.81], [-1.59, 5.08, 42.88], [-3.09, 4.55, 40.64], [-2.31, 7.22, 40.68], [-3.82, 6.69, 38.51], [-1.58, 5.08, 38.51], [-2.98, 4.45, 36.45], [-2.49, 7.27, 36.25], [-4.14, 7.03, 33.88], [-1.98, 5.34, 34.14], [-2.97, 4.21, 31.85], [-2.58, 7.7, 31.88], [-5.28, 10.96, 42.81], [-3.04, 9.35, 42.88], [-4.55, 8.82, 40.64], [-3.77, 11.49, 40.68], [-5.28, 10.96, 38.51], [-3.04, 9.36, 38.51], [-4.64, 8.94, 36.2], [-3.87, 11.55, 36.33], [-5.37, 11.15, 34.14], [-3.25, 9.54, 33.9], [-5.2, 9.05, 31.88], [-3.81, 11.3, 31.8], [-0.8, 7.75, 42.81], [1.44, 6.15, 42.88], [-0.07, 5.62, 40.64], [0.71, 8.29, 40.68], [-0.8, 7.75, 38.51], [1.44, 6.15, 38.51], [-0.2, 5.73, 36.18], [0.61, 8.33, 36.31], [-0.96, 7.96, 34.16], [1.28, 6.39, 33.99], [-0.6, 5.91, 31.97], [0.72, 8.2, 31.99], [-6.85, 5.61, 42.81], [-4.61, 4.01, 42.88], [-1.53, 9.89, 40.64], [-5.33, 6.15, 40.68], [-6.85, 5.62, 38.51], [-4.61, 4.01, 38.51], [-1.64, 9.9, 36.28], [-5.14, 6.15, 36.29], [-6.82, 5.64, 34.33], [-4.47, 4.29, 34.26], [-1.33, 10.21, 32.2], [-5.27, 6.33, 31.6], [-2.37, 2.41, 42.81], [-0.13, 0.8, 42.88], [2.95, 6.69, 40.64], [-0.86, 2.94, 40.68], [-2.37, 2.41, 38.51], [-0.13, 0.81, 38.51], [2.79, 6.69, 36.28], [-0.69, 2.93, 36.3], [-2.36, 2.54, 34.27], [-0.05, 1.06, 34.36], [3.17, 7.12, 32.22], [-0.61, 3.22, 31.61]], "largest_force_eV_per_A": 0.023}, "notes_on_the_results": {"known_limit": "Against measurements of liquid metals on crystals with a gap, this method's works of separation did worse than predicting no change. They are those of ideal, clean faces, and can be many times the measured ones, above all on diamond, SiC and nitrides. Our DFT code often warns that a k-mesh, which is shifted off Γ, lacks the crystal's symmetry. For 107 bulk crystals with that warning, the HSE06 gaps were within 0.1 eV of VASP's. Its effect on the slabs is untested. "}, "run_times": ["structure search with the learned potential PET-MAD and D3 (168 atoms): 252 s on 16 vCPUs (AMD EPYC).", "r²SCAN+rVV10 potentials and edges of a bulk crystal in our DFT code (8 atoms): 7 s on 16 vCPUs (AMD EPYC).", "HSE06 band edges of a bulk crystal in our DFT code (8 atoms): 10 s on 16 vCPUs (AMD EPYC).", "r²SCAN+rVV10 relaxation of a slab in our DFT code, 3 runs (72 to 168 atoms): 85 to 748 s each on 16 vCPUs (Intel Xeon).", "r²SCAN+rVV10 single point of a slab in our DFT code (168 atoms): 348 s on 60 vCPUs (Intel Xeon).", "r²SCAN+rVV10 single point of a slab in our DFT code, 2 runs (72 to 96 atoms): 117 to 208 s each on 16 vCPUs (Intel Xeon)."]}